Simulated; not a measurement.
{"series": "Pairs of N on a site of C with a defect on a site of C in 4H-SiC, at the charge +1", "what_changes": "the partner", "about": "These values are gathered from the members' own records, and the series may have further members that aren't given here. A pair of members is compared in the methods that have both. The methods disagree on it if two put it in opposite orders, each by more than any stated margin, and it's otherwise too close to tell if one is within that margin. Signs are counted likewise. A percentage is null where the mean size is within the margin. Agreement between methods doesn't show that they're right.", "quantities": [{"quantity": "the relaxation volume with the Fermi level tied to the conduction band's edge, in Å³", "methods_and_checks": ["Plane-wave PAW DFT, from supercells' stresses, with each method on its own lattice. Against measurements, and as a share of their mean size, HSE06 missed the volumes of 12 dopants in Si, Ge, GaAs and diamond by 20% on average, the pressure shifts of 16 levels in Si, Ge, GaAs and InP by 19%, and the traceless dipoles of 6 defects in Si and diamond by 26%, with every clear sign right. Most of those levels' shifts are largely the band's own. No other host was checked, and so no oxide or nitride."], "members": [{"member": "B on a site of C", "HSE06": 2.3, "DD-r²SCAN": 2.4, "r²SCAN": 2.5}, {"member": "Cl on a site of C", "HSE06": 12.7, "DD-r²SCAN": 12.9, "r²SCAN": 13.0}, {"member": "N on a site of C", "note": "In the search this pair lay above its separated parts at every Fermi level, so it isn't bound, and would last only while they can't move.", "HSE06": -4.2, "DD-r²SCAN": -4.1, "r²SCAN": -3.9}, {"member": "O on a site of C", "HSE06": 1.1, "DD-r²SCAN": 1.2, "r²SCAN": 1.3}, {"member": "P on a site of C", "HSE06": 9.9, "DD-r²SCAN": 10.0, "r²SCAN": 10.2}, {"member": "S on a site of C", "HSE06": 9.3, "DD-r²SCAN": 9.4, "r²SCAN": 9.5}, {"member": "a vacancy of C", "HSE06": -4.6, "DD-r²SCAN": -4.3, "r²SCAN": -4.1}], "agreement": {"margin": 0.7, "all methods": {"on_each_member's_sign": {"agree": 7, "disagree": 0}, "on_each_pair's_order": {"agree": 19, "disagree": 0, "too_close_to_tell": 2}}, "DD-r²SCAN against HSE06": {"on_each_member's_sign": {"agree": 7, "disagree": 0}, "on_each_pair's_order": {"agree": 19, "disagree": 0, "too_close_to_tell": 2}, "mean_difference": 0.143, "mean_absolute_difference_as_percent_of_the_mean_size": 2.3, "mean_absolute_difference_in_changes_between_members_as_percent_of_their_mean_size": 0.9}, "r²SCAN against HSE06": {"on_each_member's_sign": {"agree": 7, "disagree": 0}, "on_each_pair's_order": {"agree": 19, "disagree": 0, "too_close_to_tell": 2}, "mean_difference": 0.286, "mean_absolute_difference_as_percent_of_the_mean_size": 4.5, "mean_absolute_difference_in_changes_between_members_as_percent_of_their_mean_size": 1.4}}}]}